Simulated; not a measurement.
{"series": "Single impacts of Ar on bare amorphous InGaZnO₄, along the normal, aimed at a point 0.1 Å from the middle of the widest gap between the top atoms", "what_changes": "the impact's energy", "about": "These values are gathered from the members' own records, and the series may have further members that aren't given here. A pair of members is compared in the methods that have both. The methods disagree on it if two put it in opposite orders, each by more than any stated margin, and it's otherwise too close to tell if one is within that margin. Signs are counted likewise. A percentage is null where the mean size is within the margin. Agreement between methods doesn't show that they're right.", "quantities": [{"quantity": "the share of its energy that the projectile takes away, in %", "methods_and_checks": ["Each value is from one trajectory of a neutral atom into a slab at rest, by Born–Oppenheimer dynamics in VASP in the functional that is named. It hasn't been checked against measurements. The periodic cells are small, which can change what leaves and the damage. Such cells were tested against much larger ones with Ar, on a learned potential. Where either cell lost an atom off its top, both lost as many in about 70%. The counts of broken bonds differed by 28% of their mean. Bonds are judged by distance."], "members": [{"member": "15 eV", "note": "In r²SCAN: The Ar is reflected, and keeps 1.72 eV (11.4% of its energy). Nothing else leaves within 342 fs. Once relaxed, atoms of the slab that have moved by over 1 Å: 1 Zn and 1 O (the deepest began 1.8 Å beneath the host's top). The furthest move is 2.71 Å. Bonds between its remaining atoms that are broken: 2 Zn–O and 1 In–O. New ones: 2 In–O, 1 Ga–O and 1 Zn–O (2.04 to 2.27 Å). Its own record lists a doubt.", "r²SCAN": 11.4}, {"member": "25 eV", "note": "In r²SCAN: The Ar is reflected, and keeps 1.64 eV (6.6% of its energy). Nothing else leaves within 474 fs. Once relaxed, atoms of the slab that have moved by over 1 Å: 2 In, 2 Zn and 2 O (the deepest began 4.2 Å beneath the host's top). The furthest move is 2.57 Å. Bonds between its remaining atoms that are broken: 4 In–O, 4 Zn–O and 1 Ga–O. New ones: 5 In–O, 4 Zn–O and 2 Ga–O (1.86 to 2.41 Å). Its own record lists a doubt.", "r²SCAN": 6.6}, {"member": "35 eV", "note": "In r²SCAN: The Ar is reflected, and keeps 1.57 eV (4.5% of its energy). Nothing else leaves within 432 fs. Once relaxed, atoms of the slab that have moved by over 1 Å: 2 In, 3 Zn and 3 O (the deepest began 5.5 Å beneath the host's top). The furthest move is 2.58 Å. Bonds between its remaining atoms that are broken: 5 In–O, 4 Zn–O and 1 Ga–O. New ones: 8 In–O, 4 Zn–O and 1 Ga–O (1.86 to 2.53 Å).", "r²SCAN": 4.5, "PBEsol": 4.8}, {"member": "50 eV", "note": "In r²SCAN: The Ar is reflected, and keeps 0.71 eV (1.4% of its energy). Nothing else leaves within 672 fs. Once relaxed, atoms of the slab that have moved by over 1 Å: 1 In, 1 Zn and 2 O (the deepest began 3.8 Å beneath the host's top). The furthest move is 2.00 Å. Bonds between its remaining atoms that are broken: 2 Zn–O and 2 In–O. New ones: 7 In–O (2.21 to 2.50 Å). Its own record lists a doubt.", "r²SCAN": 1.4}, {"member": "75 eV", "note": "In r²SCAN: The Ar is reflected, and keeps 2.09 eV (2.8% of its energy). Nothing else leaves within 402 fs. The computing time ran out before the impact was over, so the slab wasn't relaxed. The run in r²SCAN was stopped early, at 402 fs. Its own record lists a doubt.", "r²SCAN": 2.8}]}, {"quantity": "the projectile's greatest depth beneath the host's highest atom, in Å", "methods_and_checks": ["Each value is from one trajectory of a neutral atom into a slab at rest, by Born–Oppenheimer dynamics in VASP in the functional that is named. It hasn't been checked against measurements."], "members": [{"member": "15 eV", "note": "Its own record lists a doubt.", "r²SCAN": 2.57}, {"member": "25 eV", "note": "Its own record lists a doubt.", "r²SCAN": 3.08}, {"member": "35 eV", "r²SCAN": 3.82, "PBEsol": 3.87}, {"member": "50 eV", "note": "Its own record lists a doubt.", "r²SCAN": 5.64}, {"member": "75 eV", "note": "The run in r²SCAN was stopped early, at 402 fs. Its own record lists a doubt.", "r²SCAN": 5.65}]}, {"quantity": "the greatest kinetic energy of any of the slab's atoms, in eV", "methods_and_checks": ["Each value is from one trajectory of a neutral atom into a slab at rest, by Born–Oppenheimer dynamics in VASP in the functional that is named. It hasn't been checked against measurements."], "members": [{"member": "15 eV", "note": "Its own record lists a doubt.", "r²SCAN": 4.23}, {"member": "25 eV", "note": "Its own record lists a doubt.", "r²SCAN": 6.26}, {"member": "35 eV", "r²SCAN": 7.54, "PBEsol": 6.68}, {"member": "50 eV", "note": "Its own record lists a doubt.", "r²SCAN": 8.43}, {"member": "75 eV", "note": "The run in r²SCAN was stopped early, at 402 fs. Its own record lists a doubt.", "r²SCAN": 10.44}]}, {"quantity": "the potential energy at the step with the greatest force on the projectile, in eV", "methods_and_checks": ["Single points in VASP on structures from one r²SCAN trajectory for each member, counted from the slab at rest and the projectile far away. All the methods share those structures, and what an impact leaves is partly chance, so their agreement doesn't make a jump between members a trend. No such energy has been checked against a measurement."], "members": [{"member": "15 eV", "note": "Its own record lists a doubt.", "r²SCAN": 3.61, "r²SCAN+rVV10": 3.46, "PBEsol": 3.34, "RPBE": 4.06}, {"member": "25 eV", "note": "Its own record lists a doubt.", "r²SCAN": 13.78, "r²SCAN+rVV10": 13.41, "PBEsol": 12.87, "RPBE": 14.66}, {"member": "35 eV", "r²SCAN": 19.12, "r²SCAN+rVV10": 18.71, "PBEsol": 17.89, "RPBE": 19.92}, {"member": "50 eV", "note": "Its own record lists a doubt.", "r²SCAN": 12.88, "r²SCAN+rVV10": 12.64, "PBEsol": 12.21, "RPBE": 13.96}, {"member": "75 eV", "note": "The run in r²SCAN was stopped early, at 402 fs. Its own record lists a doubt.", "r²SCAN": 20.09, "r²SCAN+rVV10": 19.86, "PBEsol": 19.13, "RPBE": 21.17}], "agreement": {"margin": 0.2, "all methods": {"on_each_member's_sign": {"agree": 5, "disagree": 0}, "on_each_pair's_order": {"agree": 10, "disagree": 0}}, "r²SCAN+rVV10 against r²SCAN": {"on_each_member's_sign": {"agree": 5, "disagree": 0}, "on_each_pair's_order": {"agree": 10, "disagree": 0}, "mean_difference": -0.28, "mean_absolute_difference_as_percent_of_the_mean_size": 2.0, "mean_absolute_difference_in_changes_between_members_as_percent_of_their_mean_size": 1.7}, "PBEsol against r²SCAN": {"on_each_member's_sign": {"agree": 5, "disagree": 0}, "on_each_pair's_order": {"agree": 10, "disagree": 0}, "mean_difference": -0.808, "mean_absolute_difference_as_percent_of_the_mean_size": 5.8, "mean_absolute_difference_in_changes_between_members_as_percent_of_their_mean_size": 5.6}, "RPBE against r²SCAN": {"on_each_member's_sign": {"agree": 5, "disagree": 0}, "on_each_pair's_order": {"agree": 10, "disagree": 0}, "mean_difference": 0.858, "mean_absolute_difference_as_percent_of_the_mean_size": 6.2, "mean_absolute_difference_in_changes_between_members_as_percent_of_their_mean_size": 3.9}}}, {"quantity": "the lasting energy of the relaxed slab and of all that left it, in eV", "methods_and_checks": ["Single points in VASP on structures from one r²SCAN trajectory for each member, counted from the slab at rest and the projectile far away. All the methods share those structures, and what an impact leaves is partly chance, so their agreement doesn't make a jump between members a trend. No such energy has been checked against a measurement. The periodic cells are small, which can change what leaves and the damage. Such cells were tested against much larger ones with Ar, on a learned potential. Where either cell lost an atom off its top, both lost as many in about 70%. The counts of broken bonds differed by 28% of their mean. Bonds are judged by distance."], "members": [{"member": "15 eV", "note": "Its own record lists a doubt.", "r²SCAN": 1.84, "r²SCAN+rVV10": 1.74, "PBEsol": 1.68, "RPBE": 1.75}, {"member": "25 eV", "note": "Its own record lists a doubt.", "r²SCAN": 2.18, "r²SCAN+rVV10": 2.15, "PBEsol": 1.98, "RPBE": 1.84}, {"member": "35 eV", "r²SCAN": 3.16, "r²SCAN+rVV10": 3.21, "PBEsol": 2.85, "RPBE": 2.57}, {"member": "50 eV", "note": "Its own record lists a doubt.", "r²SCAN": 3.12, "r²SCAN+rVV10": 3.08, "PBEsol": 2.79, "RPBE": 2.88}, {"member": "75 eV", "note": "The computing time ran out before the impact was over, so the slab wasn't relaxed. The run in r²SCAN was stopped early, at 402 fs. Its own record lists a doubt."}], "agreement": {"margin": 0.3, "all methods": {"on_each_member's_sign": {"agree": 4, "disagree": 0}, "on_each_pair's_order": {"agree": 4, "disagree": 0, "too_close_to_tell": 2}}, "r²SCAN+rVV10 against r²SCAN": {"on_each_member's_sign": {"agree": 4, "disagree": 0}, "on_each_pair's_order": {"agree": 5, "disagree": 0, "too_close_to_tell": 1}, "mean_difference": -0.03, "mean_absolute_difference_as_percent_of_the_mean_size": 2.1, "mean_absolute_difference_in_changes_between_members_as_percent_of_their_mean_size": 9.4}, "PBEsol against r²SCAN": {"on_each_member's_sign": {"agree": 4, "disagree": 0}, "on_each_pair's_order": {"agree": 4, "disagree": 0, "too_close_to_tell": 2}, "mean_difference": -0.25, "mean_absolute_difference_as_percent_of_the_mean_size": 9.7, "mean_absolute_difference_in_changes_between_members_as_percent_of_their_mean_size": 12.7}, "RPBE against r²SCAN": {"on_each_member's_sign": {"agree": 4, "disagree": 0}, "on_each_pair's_order": {"agree": 4, "disagree": 0, "too_close_to_tell": 2}, "mean_difference": -0.315, "mean_absolute_difference_as_percent_of_the_mean_size": 12.2, "mean_absolute_difference_in_changes_between_members_as_percent_of_their_mean_size": 32.7}}}]}